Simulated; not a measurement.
{"material": "Cmcm ZrGe₂(010) on R-3m YOF(0001)", "family": "metals on semiconductors and insulators", "design": {"substrate": "YOF", "film": "ZrGe2", "fit": 1}, "method": "One abrupt interface between two stoichiometric slabs in vacuum, at 0 K, with the film strained to the substrate. Indices are on the axes of each space group's standard setting. Each crystal was relaxed beforehand in r²SCAN+rVV10 in VASP. The learned potential PET-MAD ranked its faces and endings, and with D3 chose the arrangement, and but for magnetic metals and some other magnets set the film's thinning and inner displacements and each slab's far face, which DFT holds as they are. r²SCAN+rVV10 in our DFT code (PAW, 480 eV, dipole correction) relaxed up to 6 Å on each side of the interface, and the same atoms of each slab alone, for up to three pairs of endings. The values are those of the pair with the highest work of separation less the cost of its two cuts, which is the potential's less what the bare slabs gain in DFT. Band edges are those of the unstrained bulk crystals in HSE06, plus any spin–orbit shift from r²SCAN in VASP, lined up by the atoms' potentials in each slab's middle, and followed to the interface along any field there.", "check_against_measurements": {"summary": "The barriers were compared with published measurements on 249 pairs, whatever face was measured and with a pair's two barriers related by its measured gap, and were 0.45 eV off for electrons and 0.53 for holes (root mean square), with the largest misses on wide gaps. Their differences between two substrates under one metal beat predicting none, though for electrons only narrowly without the gaps of over 5 eV, but those between two metals on one substrate didn't: they were 0.44 eV off against 0.38, though 70% of those measured at 0.2 eV or more had the right sign. The works were compared with those of 62 pairs, mostly from liquid drops on ceramics or glass and then raised by 28% (the median by which the solid metals' calculated surface energies exceed their liquids' measured surface tensions), and were 0.76 J/m² too high on average, most of all on nitrides, SiC and diamond, and their differences were worse than predicting none (1.04 against 0.54 J/m²). The dipole is unchecked. Where two metals' barriers were calculated to differ by 0.65 eV or more, the measured difference was typically a third of that, so a ranking of metals is the calculation's, and may not hold in real contacts. The 25 electron barriers that were calculated at 0.6 eV or less, with 1.5 eV or more for holes, were 0.5 eV too low on average. About a fifth of the library was added after this comparison: most of its magnets, ordered alloys and semimetals, every crystal of over 24 atoms, and those with Pr, Nd or a noble gas. Eleven electron barriers with those metals, seven of them Cr's, were then 0.77 eV off, or 0.43 without Cr on BN, which was 2.2 eV too low. Three more were stopped unfinished.", "properties": {"electron barrier": {"bar": "missed, with an error in a change of substrate of 0.63 eV, against a bar of 0.40 and 1.31 for predicting no change", "least_change_taken_as_resolved": "0.65 eV"}, "hole barrier": {"bar": "missed, with an error in a change of substrate of 0.80 eV, against a bar of 0.40 and 1.71 for predicting no change", "least_change_taken_as_resolved": "0.8 eV"}}, "failed": {"a barrier's change between two metals on one substrate": "an error of 0.44 eV, against a bar of 0.40 and 0.38 for predicting no change", "work of separation": "an error in a change of 1.04 J/m², against a bar of 0.45 and 0.54 for predicting no change"}}, "known_limit": "Against measurements of liquid metals on crystals with a gap, this method's works of separation did worse than predicting no change. They are those of ideal, clean faces, and can be many times the measured ones, above all on diamond, SiC and nitrides. Our DFT code often warns that a k-mesh, which is shifted off Γ, lacks the crystal's symmetry. For 107 bulk crystals with that warning, the HSE06 gaps were within 0.1 eV of VASP's. Its effect on the slabs is untested.", "warnings": ["Nothing tests how far the two crystals would react in time, or whether this interface could be grown. Other faces, endings or oxygen contents can give very different values."], "substrate": {"formula": "YOF", "space_group": "R-3m", "lattice_lengths_A": [3.786, 3.786, 18.832], "face": "(0001)", "cells_in_the_ending": 1, "outer_planes_before_relaxing": "F, Y at 1.0 Å, O at 1.6 Å", "on_the_relaxed_bare_face": "each element's outermost atom lies at a depth of 0.0 Å for F, 1.1 Å for Y and 1.6 Å for O", "hse06_gap_eV": 6.66, "r2scan_rvv10_gap_without_spin_orbit_coupling_eV": 5.47, "spin_orbit_coupling_included": true, "bare_ionisation_energy_eV": 7.53, "bare_electron_affinity_eV": 0.87}, "film": {"formula": "ZrGe2", "space_group": "Cmcm", "lattice_lengths_A": [3.81, 15.131, 3.762], "face": "(010)", "cells_in_the_ending": 1, "outer_planes_before_relaxing": "Zr, Ge at 0.7 Å, Ge at 2.5 Å", "on_the_relaxed_bare_face": "each element's outermost atom lies at a depth of 0.0 Å for Ge and 0.1 Å for Zr", "note": "The lattice lengths are the unstrained crystal's, and the bare levels the strained film's.", "bare_work_function_eV": 3.66}, "fit": "5 cells of ZrGe₂(010) on 6 of YOF(0001), with [001] along [1-210], in 74.5 Å² and 168 atoms; the film is strained by +3.3% and +0.6% in the plane and −1.4% along its normal", "values": {"electron_barrier_eV": 1.82, "hole_barrier_eV": 4.84, "work_of_separation_J_per_m2": 0.55, "shortest_distance_across_A": 2.3, "interface_dipole_eV": 0.97}, "standard_errors": {}, "definitions": {"electron_barrier_eV": "The substrate's conduction edge less the Fermi level.", "hole_barrier_eV": "The Fermi level less the substrate's valence edge.", "work_of_separation_J_per_m2": "The energy to part the interface into two relaxed slabs, with the film still strained.", "shortest_distance_across_A": "The shortest distance between an atom of the substrate and one of the film.", "interface_dipole_eV": "How far joining raises the film's levels against the substrate's, from where a common vacuum level puts them."}, "search": ["the learned potential PET-MAD, with D3's dispersion, relaxed 30 placings of 3 pairs of endings, and has a work of separation of 0.73 J/m² for this one", "YOF ends, before relaxing and in one cell of its face, in F, Y at 1.0 Å, O at 1.6 Å", "ZrGe₂ ends, before relaxing and in one cell of its face, in Zr, Ge at 0.7 Å, Ge at 2.5 Å"], "other_endings": ["in the same DFT with ZrGe₂ ending in Ge, Zr at 0.7 Å, Ge₂ at 2.9 Å, which ranks 0.11 J/m² behind: electron barrier 2.52 eV, hole barrier 4.14 eV, dipole +0.88 eV and work of separation 0.37 J/m², with a bare work function of 4.27 eV for ZrGe₂ and Zr–F nearest across (its joined cell's furthest atom, of F, moved 0.58 Å)", "in the same DFT with ZrGe₂ ending in Ge₂, Zr at 2.2 Å, Ge at 2.9 Å, which ranks 0.20 J/m² behind: electron barrier 4.22 eV, hole barrier 2.44 eV, dipole +0.16 eV and work of separation 0.34 J/m², with a bare work function of 5.25 eV for ZrGe₂ and Ge–F nearest across (its joined cell's furthest atom, of Ge, moved 0.26 Å)"], "bonding": "shortest distance across 2.30 Å (Zr–F, the film's atom first); contacts within 1.17 times their covalent radii and 0.7 Å of both atoms' shortest: Zr–F 6.7 per nm² at 2.30–2.65 Å, Ge–Y 2.7 per nm² at 3.57–3.61 Å", "structure": {"cell_A": [[3.786, 0.0, 0.0], [0.0, 19.673, 0.0], [0.0, 0.0, 46.08]], "symbols": "F Y O O Y F F Y O O Y F F Y O O Y F F Y O O Y F F Y O O Y F F Y O O Y F F Y O O Y F F Y O O Y F F Y O O Y F F Y O O Y F F Y O O Y F F Y O O Y F F Y O O Y F F Y O O Y F F Y O O Y F F Y O O Y F F Y O O Y F F Y O O Y F Ge Ge Zr Ge Ge Zr Ge Ge Zr Ge Ge Zr Ge Ge Zr Ge Ge Zr Ge Ge Zr Ge Ge Zr Ge Ge Zr Ge Ge Zr Ge Ge Zr Ge Ge Zr Ge Ge Zr Ge Ge Zr Ge Ge Zr Ge Ge Zr Ge Ge Zr Ge Ge Zr Ge Ge Zr Ge Ge Zr", "substrate_atoms": 108, "positions_from_the_learned_potential_A": [[1.9, 1.1, 6.82], [0.0, 2.19, 7.88], [0.0, 0.0, 8.45], [0.0, 2.19, 10.14], [1.89, 3.28, 10.7], [1.89, 1.09, 11.76], [1.89, 3.28, 13.12], [1.89, 1.09, 14.16], [0.0, 2.19, 14.72], [1.89, 1.09, 16.44], [0.0, 2.19, 16.99], [0.0, 0.0, 18.04], [3.78, 2.19, 19.51], [1.9, 3.3, 20.49], [1.86, 1.11, 21.13], [1.93, 3.32, 22.88], [1.86, 1.09, 23.35], [0.25, 2.23, 24.59], [0.0, 4.38, 6.82], [1.89, 5.46, 7.88], [1.89, 3.28, 8.45], [1.89, 5.47, 10.14], [3.79, 6.56, 10.7], [0.0, 4.37, 11.76], [3.79, 6.56, 13.12], [0.0, 4.37, 14.16], [1.89, 5.46, 14.72], [3.79, 4.37, 16.44], [1.89, 5.46, 16.99], [1.89, 3.28, 18.04], [1.88, 5.42, 19.47], [3.72, 6.56, 20.44], [0.01, 4.38, 21.13], [3.65, 6.64, 22.83], [0.02, 4.41, 23.35], [1.48, 5.76, 24.64], [1.9, 7.65, 6.82], [0.0, 8.74, 7.88], [0.0, 6.56, 8.45], [0.0, 8.74, 10.14], [1.89, 9.84, 10.7], [1.89, 7.65, 11.76], [1.89, 9.84, 13.12], [1.89, 7.65, 14.16], [0.0, 8.74, 14.72], [1.89, 7.65, 16.44], [0.0, 8.74, 16.99], [0.0, 6.56, 18.04], [3.77, 8.7, 19.43], [1.93, 9.82, 20.38], [1.81, 7.61, 21.02], [2.0, 9.8, 22.65], [1.77, 7.71, 23.25], [0.49, 9.34, 24.7], [0.0, 10.93, 6.82], [1.89, 12.02, 7.88], [1.89, 9.84, 8.45], [1.89, 12.02, 10.14], [3.79, 13.12, 10.7], [0.0, 10.93, 11.76], [3.79, 13.12, 13.12], [0.0, 10.93, 14.16], [1.89, 12.02, 14.72], [3.79, 10.93, 16.44], [1.89, 12.02, 16.99], [1.89, 9.84, 18.04], [1.93, 12.02, 19.41], [0.05, 13.12, 20.33], [0.05, 10.92, 20.93], [0.07, 13.12, 22.57], [0.07, 10.98, 23.13], [1.95, 12.0, 24.13], [1.9, 14.21, 6.82], [0.0, 15.3, 7.88], [0.0, 13.12, 8.45], [0.0, 15.3, 10.14], [1.89, 16.39, 10.7], [1.89, 14.21, 11.76], [1.89, 16.39, 13.12], [1.89, 14.21, 14.16], [0.0, 15.3, 14.72], [1.89, 14.21, 16.44], [0.0, 15.3, 16.99], [0.0, 13.12, 18.04], [0.02, 15.36, 19.43], [1.89, 16.39, 20.42], [1.93, 14.24, 20.93], [1.88, 16.32, 22.84], [1.97, 14.09, 23.14], [0.39, 14.56, 24.73], [0.0, 17.49, 6.82], [1.89, 18.58, 7.88], [1.89, 16.39, 8.45], [1.89, 18.58, 10.14], [3.79, 0.0, 10.7], [0.0, 17.49, 11.76], [3.79, 19.67, 13.12], [0.0, 17.49, 14.16], [1.89, 18.58, 14.72], [3.79, 17.49, 16.44], [1.89, 18.58, 16.99], [1.89, 16.39, 18.04], [1.88, 18.61, 19.5], [3.76, 0.02, 20.48], [3.78, 17.5, 21.08], [3.73, 19.66, 22.86], [3.74, 17.46, 23.28], [1.6, 18.41, 24.59], [0.88, 4.21, 39.26], [2.78, 6.18, 39.25], [2.77, 4.2, 36.97], [0.88, 6.17, 36.57], [2.77, 6.17, 34.7], [0.88, 4.21, 34.01], [0.88, 2.24, 31.85], [2.77, 4.21, 31.83], [2.77, 6.16, 29.7], [0.88, 4.19, 28.94], [2.78, 4.17, 27.05], [0.84, 2.26, 26.84], [0.88, 0.27, 39.26], [2.78, 2.24, 39.25], [2.77, 0.27, 36.97], [0.88, 2.23, 36.57], [2.77, 2.24, 34.7], [0.88, 0.27, 34.01], [0.88, 17.98, 31.85], [2.77, 0.27, 31.83], [2.78, 2.24, 29.7], [0.89, 0.3, 28.93], [2.79, 0.35, 27.03], [0.96, 18.08, 26.84], [0.88, 16.01, 39.26], [2.78, 17.98, 39.25], [2.77, 16.01, 36.97], [0.88, 17.97, 36.57], [2.77, 17.98, 34.7], [0.88, 16.01, 34.01], [0.88, 14.04, 31.85], [2.77, 16.01, 31.83], [2.78, 17.99, 29.69], [0.89, 16.04, 28.9], [2.8, 16.12, 26.98], [0.83, 14.11, 26.84], [0.88, 12.07, 39.26], [2.78, 14.05, 39.25], [2.77, 12.07, 36.97], [0.88, 14.04, 36.57], [2.77, 14.04, 34.7], [0.88, 12.08, 34.01], [0.88, 10.11, 31.85], [2.77, 12.08, 31.83], [2.77, 14.04, 29.69], [0.86, 12.06, 28.88], [2.75, 12.05, 26.99], [0.84, 10.0, 26.82], [0.88, 8.14, 39.26], [2.78, 10.11, 39.25], [2.77, 8.14, 36.97], [0.88, 10.1, 36.57], [2.77, 10.11, 34.7], [0.88, 8.14, 34.01], [0.88, 6.17, 31.85], [2.77, 8.14, 31.83], [2.77, 10.1, 29.69], [0.89, 8.11, 28.93], [2.77, 8.04, 27.06], [0.93, 6.08, 26.84]], "relaxed_positions_A": [[1.9, 1.1, 6.82], [0.0, 2.19, 7.88], [0.0, 0.0, 8.45], [0.0, 2.19, 10.14], [1.89, 3.28, 10.7], [1.89, 1.09, 11.76], [1.89, 3.28, 13.12], [1.89, 1.09, 14.16], [0.0, 2.19, 14.72], [1.89, 1.09, 16.44], [0.0, 2.19, 16.99], [0.0, 0.0, 18.04], [3.77, 2.2, 19.47], [1.89, 3.3, 20.54], [1.87, 1.11, 21.11], [1.9, 3.32, 22.84], [1.88, 1.08, 23.4], [0.15, 2.21, 24.41], [0.0, 4.38, 6.82], [1.89, 5.46, 7.88], [1.89, 3.28, 8.45], [1.89, 5.47, 10.14], [3.79, 6.56, 10.7], [0.0, 4.37, 11.76], [3.79, 6.56, 13.12], [0.0, 4.37, 14.16], [1.89, 5.46, 14.72], [3.79, 4.37, 16.44], [1.89, 5.46, 16.99], [1.89, 3.28, 18.04], [1.88, 5.42, 19.43], [3.72, 6.55, 20.49], [-0.0, 4.39, 21.13], [3.66, 6.66, 22.8], [-0.01, 4.4, 23.41], [1.59, 5.69, 24.46], [1.9, 7.65, 6.82], [0.0, 8.74, 7.88], [0.0, 6.56, 8.45], [0.0, 8.74, 10.14], [1.89, 9.84, 10.7], [1.89, 7.65, 11.76], [1.89, 9.84, 13.12], [1.89, 7.65, 14.16], [0.0, 8.74, 14.72], [1.89, 7.65, 16.44], [0.0, 8.74, 16.99], [0.0, 6.56, 18.04], [3.77, 8.7, 19.38], [1.94, 9.8, 20.4], [1.82, 7.61, 21.01], [2.02, 9.79, 22.6], [1.78, 7.72, 23.31], [0.41, 9.27, 24.57], [0.0, 10.93, 6.82], [1.89, 12.02, 7.88], [1.89, 9.84, 8.45], [1.89, 12.02, 10.14], [3.79, 13.12, 10.7], [0.0, 10.93, 11.76], [3.79, 13.12, 13.12], [0.0, 10.93, 14.16], [1.89, 12.02, 14.72], [3.79, 10.93, 16.44], [1.89, 12.02, 16.99], [1.89, 9.84, 18.04], [1.94, 12.02, 19.36], [0.07, 13.13, 20.35], [0.06, 10.92, 20.9], [0.1, 13.12, 22.53], [0.08, 10.98, 23.13], [1.97, 11.99, 24.01], [1.9, 14.21, 6.82], [0.0, 15.3, 7.88], [0.0, 13.12, 8.45], [0.0, 15.3, 10.14], [1.89, 16.39, 10.7], [1.89, 14.21, 11.76], [1.89, 16.39, 13.12], [1.89, 14.21, 14.16], [0.0, 15.3, 14.72], [1.89, 14.21, 16.44], [0.0, 15.3, 16.99], [0.0, 13.12, 18.04], [0.03, 15.36, 19.39], [1.89, 16.4, 20.47], [1.96, 14.23, 20.92], [1.88, 16.32, 22.79], [2.01, 14.11, 23.19], [0.29, 14.59, 24.58], [0.0, 17.49, 6.82], [1.89, 18.58, 7.88], [1.89, 16.39, 8.45], [1.89, 18.58, 10.14], [3.79, 0.0, 10.7], [0.0, 17.49, 11.76], [3.79, 19.67, 13.12], [0.0, 17.49, 14.16], [1.89, 18.58, 14.72], [3.79, 17.49, 16.44], [1.89, 18.58, 16.99], [1.89, 16.39, 18.04], [1.89, 18.61, 19.45], [3.77, 0.02, 20.51], [3.78, 17.5, 21.08], [3.75, 19.66, 22.79], [3.73, 17.49, 23.33], [1.72, 18.48, 24.36], [0.79, 4.17, 39.27], [2.69, 6.14, 39.26], [2.69, 4.16, 36.98], [0.79, 6.13, 36.58], [2.69, 6.13, 34.71], [0.8, 4.17, 34.02], [0.8, 2.2, 31.86], [2.69, 4.17, 31.84], [2.69, 6.15, 29.68], [0.78, 4.16, 28.89], [2.72, 4.13, 26.82], [0.78, 2.22, 26.78], [0.79, 0.23, 39.27], [2.69, 2.2, 39.26], [2.69, 0.23, 36.98], [0.79, 2.2, 36.58], [2.69, 2.2, 34.71], [0.8, 0.23, 34.02], [0.8, 17.94, 31.86], [2.69, 0.23, 31.84], [2.69, 2.2, 29.68], [0.8, 0.25, 28.91], [2.72, 0.31, 26.83], [0.87, 18.05, 26.82], [0.79, 15.97, 39.27], [2.69, 17.94, 39.26], [2.69, 15.97, 36.98], [0.79, 17.93, 36.58], [2.69, 17.94, 34.71], [0.8, 15.97, 34.02], [0.8, 14.0, 31.86], [2.69, 15.97, 31.84], [2.69, 17.92, 29.68], [0.8, 15.98, 28.87], [2.7, 16.09, 26.79], [0.73, 14.08, 26.78], [0.79, 12.04, 39.27], [2.69, 14.01, 39.26], [2.69, 12.03, 36.98], [0.79, 14.0, 36.58], [2.69, 14.0, 34.71], [0.8, 12.04, 34.02], [0.8, 10.07, 31.86], [2.69, 12.04, 31.84], [2.68, 13.98, 29.67], [0.77, 12.03, 28.86], [2.65, 12.03, 26.82], [0.77, 9.98, 26.79], [0.79, 8.1, 39.27], [2.69, 10.07, 39.26], [2.69, 8.1, 36.98], [0.79, 10.06, 36.58], [2.69, 10.07, 34.71], [0.8, 8.1, 34.02], [0.8, 6.14, 31.86], [2.69, 8.1, 31.84], [2.69, 10.08, 29.67], [0.81, 8.09, 28.91], [2.71, 8.0, 26.9], [0.86, 6.04, 26.8]], "largest_force_eV_per_A": 0.044}, "run_times": ["structure search with the learned potential PET-MAD and D3 (168 atoms): 308 s on 16 vCPUs (AMD EPYC).", "r²SCAN+rVV10 potentials and edges of a bulk crystal in our DFT code (6 atoms): 11 s on 16 vCPUs (AMD EPYC).", "HSE06 band edges of a bulk crystal in our DFT code (6 atoms): 9 s on 16 vCPUs (AMD EPYC).", "r²SCAN+rVV10 relaxation of a slab in our DFT code, 7 runs (60 to 168 atoms): 126 to 1,340 s each on 16 vCPUs (AMD EPYC).", "r²SCAN+rVV10 single point of a slab in our DFT code, 3 runs (168 atoms): 167 to 300 s each on 60 vCPUs (AMD EPYC, Intel Xeon).", "r²SCAN+rVV10 single point of a slab in our DFT code, 4 runs (60 to 108 atoms): 45 to 94 s each on 16 vCPUs (AMD EPYC, Intel Xeon)."]}